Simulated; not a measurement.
{"reaction": "NbBr5 + N2H4 → Nb(NH2NH)Br4 + HBr", "what": "Protolysis in the gas: the NH2NH of N2H4 takes the place of Br on Nb, and that leaves with its H.", "about": "One reaction of two uncharged molecules in the gas. The first is a precursor for atomic layer or chemical vapour deposition, a fragment of one or the product of its earlier exchanges, and the other a co-reactant, etchant, by-product or radical that it may meet. Such reactions run where doses overlap, and are only analogues of those on a surface. The reaction was listed by rule, so the same pair may react faster in another way, and its molecules may never have been made. Each is taken as a monomer, though some, such as BH3 and many of Al's, dimerise. Formulas show which atoms are joined, and no multiple bonds.", "method": {"program": "PySCF 2.15.1, in Gaussian basis sets with density fitting. Elements beyond Kr have scalar-relativistic core potentials, and lighter ones no relativity.", "search": "The learned potential OrbMol-v2 searched each molecule's shapes, conformers and spins. It sought the path from random guesses with the bonds half made, and by drawing the free molecules together, and followed each saddle down on both sides. Isomers of one complex are taken to interconvert freely.", "structures": "The lowest few forms of each molecule and the lowest path's saddles were relaxed in ωB97X-D3(BJ), in def2-TZVP with def2-SVP on C and H. So were that path's intermediates, and the reactants' complex and the deepest one where the potential binds them by over 34 kJ/mol, in one whole spin. That functional also gave the harmonic vibrations (by finite differences), the dipoles, the Mayer bond orders and the Hirshfeld charges, whose free atoms are spherical, spin-restricted Hartree–Fock ones.", "energies": "Single points on those structures in def2-TZVPD, with no counterpoise correction. ωB97M-V is the main method, and each molecule has the spin that is lowest in it. Open shells are unrestricted, and so is a singlet saddle, pair's complex or molecule with a partly filled d shell, where ωB97X-D3(BJ) finds that lower. Those states were tested for stability only in that functional, from which the others start. The d⁰ molecules of Cr, Ru and Os were tested too, unless a doubt says otherwise, but are taken as open shells only where all four functionals prefer that by 8 kJ/mol or more, since exact exchange favours it. Other singlet molecules are restricted and untested. r²SCAN has no exact exchange, and usually puts barriers too low. Spin–orbit coupling is left out, but for the levels of free O, OH and halogen atoms, which are from separate first-order PBE0 runs in our DFT code.", "CCSD(T)": "On restricted Hartree–Fock orbitals with a frozen core, in def2-TZVPP, plus MP2's change on going to def2-QZVPP. It isn't extrapolated to a complete basis. Transition metals' outer s and p shells, and the d shells of Ga to Br and In to I, are correlated in these valence bases with no counterpoise correction, which overbinds their saddles and complexes (by up to 26 kJ/mol, or 39%, in a few tests in MP2).", "thermal_terms": "Ideal gases at 1 bar, of rigid rotors with unscaled harmonic vibrations, each in one conformer. The entropy of modes under about 100 cm⁻¹ is damped by Grimme's formula. All the methods share these terms.", "rates": "Transition-state theory from the free reactants over each saddle, with Eckart's tunnelling. That is in series with their meeting, as hard spheres 5 Å across, and with the products' parting, by detailed balance with such a meeting (or for a single product, with its falling apart at kT/h). They're forward rates, in the limit of high pressure, with any complex in a steady state. An error of 10 kJ/mol changes one eightfold at 300 °C. The shared entropies' error can be tenfold too, and isn't in the spread."}, "known_errors": ["Against measurements on small molecules, ωB97M-V missed three of our five marks. Its reaction enthalpies are off by 7 kJ/mol on average (8%) in 27 cases with no transition metal, which passed, and by 20 (24%) in 14 with one, which missed. Its 16 rates of abstraction are off threefold on average, which passed. Its 12 other rates are off twentyfold, and their changes between like cases by 106%, which missed. The worst are its only two of transition metals: Ti(NMe2)4 with NH3 is ten million times too slow, for no known reason, and Fe(CO)4 with H2, which changes spin, 20,000 times too fast. Its 20 activation energies are off by 7 kJ/mol (42%), which missed. In that order CCSD(T), which lacks that Ti case, is off by 6%, 16%, elevenfold, eightfold and 21%. Four more cases have no calculated rate. Nearly all the rates are of silanes and germanes, and none is of Mo, W, Ru, Rh or Ir, nor of an exchange between centres, a silylation, an addition to an oxo or a transfer of O.", "In 47 random cases with a rate, most of them small, a separate search from other random starts gave one over ten times higher in 1 (2%), by 300,000 times, and over ten times lower in 2.", "DFT refines only the potential's lowest saddle for a stage, unless that fails. "], "molecules": {"NbBr5": {"spin": "singlet", "reacting_bonds": ["Nb–Br 2.45 Å, order 1.16"], "charges_e": ["Nb +0.61"], "dipole_D": 0.01, "symmetry_number": 6}, "N2H4": {"spin": "singlet", "reacting_bonds": ["H–N 1.02 Å, order 0.99"], "dipole_D": 2.04, "symmetry_number": 2}, "Nb(NH2NH)Br4": {"spin": "singlet", "reacting_bonds": ["Nb–N 1.92 Å, order 1.02; summed over that group's 2 donor atoms, 1.52"], "charges_e": ["Nb +0.63"], "dipole_D": 6.96, "symmetry_number": 1}, "HBr": {"spin": "singlet", "reacting_bonds": ["H–Br 1.42 Å, order 0.99"], "dipole_D": 0.95, "symmetry_number": 1}}, "reaction_enthalpy_at_298_K_kJ_mol": {"ωB97M-V": -51.1, "PW6B95-D3(BJ)": -37.2, "PBE0-D3(BJ)": -38.6, "r²SCAN-D4": -36.3, "CCSD(T)": -46.0, "range": "14.8 kJ/mol, 35% of their mean size", "signs": "agree"}, "of_which_zero_point_kJ_mol": -9.5, "reaction_entropy_at_298_K_J_mol_K": -22.2, "ωB97M-V_reaction_free_energy_at_1_bar_kJ_mol": {"100 °C": -43.1, "200 °C": -41.6, "300 °C": -40.3, "400 °C": -39.2}, "paths": [{"whole_spin": "singlet", "tries": 234, "path": "The lowest found. A lower one may exist.", "stages": [{"saddle_between": "the reactants' complex and an intermediate that of the reacting bonds has only the old H–N and the new Nb–N, by descents in DFT", "imaginary_mode_cm-1": "51i", "enthalpy_over_the_free_reactants_at_298_K_kJ_mol": {"ωB97M-V": -40.9, "PW6B95-D3(BJ)": -37.0, "PBE0-D3(BJ)": -43.6, "r²SCAN-D4": -41.5, "range": "6.6 kJ/mol, 16% of their mean size", "signs": "agree"}, "of_which_zero_point_kJ_mol": 7.4, "entropy_at_298_K_J_mol_K": -194.5, "parting": ["Nb–Br 3.72 Å, order 0.17", "H–N 1.05 Å, order 0.81"], "forming": ["Nb–N 2.18 Å, order 0.61; summed over that group's 2 donor atoms, 1.22", "H–Br 2.17 Å, order 0.22"], "other_bonds_between_the_two": ["Br–H 2.17 Å, order 0.22"], "charge_on_the_first_reactants_atoms_e": -0.34, "structure_Å": "Nb 0.00 0.00 0.00; Br 0.56 3.59 0.83; Br 1.55 -1.51 -1.31; Br -1.82 1.23 -0.95; Br -0.03 0.17 2.39; Br -1.36 -2.02 0.09; N 1.27 1.40 -1.07; H 0.98 2.41 -0.94; H 1.78 1.16 -1.91; N 1.92 1.03 0.13; H 2.80 0.55 0.00; H 1.89 1.87 0.75"}, {"saddle_between": "an intermediate that of the reacting bonds has only the old H–N and the new Nb–N and the products' complex, by descents in DFT", "imaginary_mode_cm-1": "633i", "enthalpy_over_the_free_reactants_at_298_K_kJ_mol": {"ωB97M-V": -48.3, "PW6B95-D3(BJ)": -41.4, "PBE0-D3(BJ)": -56.2, "r²SCAN-D4": -58.8, "range": "17.4 kJ/mol, 34% of their mean size", "signs": "agree"}, "of_which_zero_point_kJ_mol": -6.9, "entropy_at_298_K_J_mol_K": -169.2, "parting": ["Nb–Br 4.36 Å, order 0.04", "H–N 1.32 Å, order 0.35"], "forming": ["Nb–N 2.09 Å, order 0.74; summed over that group's 2 donor atoms, 1.34", "H–Br 1.66 Å, order 0.65"], "charge_on_the_first_reactants_atoms_e": -0.25, "structure_Å": "Nb 0.00 0.00 0.00; Br 0.31 -0.48 2.34; Br -1.73 -1.71 -0.22; Br -1.54 1.84 -0.04; Br 1.72 3.87 1.04; Br 1.37 -1.48 -1.49; N 1.79 1.05 0.24; H 2.72 0.63 0.22; H 1.81 2.22 0.85; N 1.31 1.42 -1.02; H 1.12 2.43 -1.03; H 1.86 1.09 -1.81"}], "lowest_complexes_found": [{"what": "the reactants' complex", "enthalpy_over_the_free_reactants_at_298_K_kJ_mol": {"ωB97M-V": -116.3, "PW6B95-D3(BJ)": -112.3, "PBE0-D3(BJ)": -114.1, "r²SCAN-D4": -112.6, "range": "4.0 kJ/mol, 4% of their mean size", "signs": "agree"}, "entropy_at_298_K_J_mol_K": -150.2, "parting": ["Nb–Br 2.47 Å, order 1.12", "H–N 1.02 Å, order 0.98"], "forming": ["Nb–N 2.35 Å, order 0.50; summed over that group's 2 donor atoms, 0.54", "H–Br 2.67 Å, order 0.03"], "charge_on_the_first_reactants_atoms_e": -0.18}, {"what": "an intermediate that of the reacting bonds has only the old H–N and the new Nb–N", "enthalpy_over_the_free_reactants_at_298_K_kJ_mol": {"ωB97M-V": -43.4, "PW6B95-D3(BJ)": -35.5, "PBE0-D3(BJ)": -47.7, "r²SCAN-D4": -46.8, "range": "12.2 kJ/mol, 28% of their mean size", "signs": "agree"}, "entropy_at_298_K_J_mol_K": -173.4, "parting": ["Nb–Br 4.13 Å, order 0.06", "H–N 1.07 Å, order 0.78"], "forming": ["Nb–N 2.17 Å, order 0.63; summed over that group's 2 donor atoms, 1.26", "H–Br 2.12 Å, order 0.27"], "other_bonds_between_the_two": ["Br–H 2.12 Å, order 0.27"], "charge_on_the_first_reactants_atoms_e": -0.33}]}], "rates": {"°C": [100, 200, 300, 400], "log10_rate_constant_cm3_per_molecule_and_s": {"ωB97M-V": [-10.9, -11.9, -12.5, -12.9], "PW6B95-D3(BJ)": [-11.4, -12.3, -12.9, -13.3], "PBE0-D3(BJ)": [-10.5, -11.6, -12.3, -12.7], "r²SCAN-D4": [-10.8, -11.8, -12.5, -12.9], "range": [0.9, 0.7, 0.6, 0.6]}, "ωB97M-V_log10_chance_per_collision": [-1.5, -2.5, -3.2, -3.7], "ωB97M-V_limited_at_300_°C_by": "a saddle", "ωB97M-V_tunnelling_factor_at_the_highest_saddle": [1.0, 1.0, 1.0, 1.0]}, "doubts": ["Some of these results are doubtful; see the notes after them."], "notes_on_the_results": {"doubts": ["Its highest saddle lies below the free reactants in electronic energy, where transition-state theory overstates the rate. No barrier was sought on the way into the complex before it."]}, "run_times": ["search over shapes, conformers and spins, with the learned potential OrbMol-v2, 4 runs (2 to 10 atoms): 14 to 35 s each on 4 vCPUs (AMD EPYC).", "ωB97X-D3(BJ) relaxations and vibrations, and single points in four functionals, in PySCF (6 atoms): 955 s on 8 vCPUs (AMD EPYC).", "ωB97X-D3(BJ) relaxations and vibrations, and single points in four functionals, in PySCF, 2 runs (2 to 6 atoms): 10 to 35 s each on 4 vCPUs (AMD EPYC).", "ωB97X-D3(BJ) relaxations and vibrations, and single points in four functionals, in PySCF (10 atoms): 1,586 s on 16 vCPUs (AMD EPYC).", "search for a reaction's path, with the learned potential OrbMol-v2, 2 runs (12 atoms): 311 to 477 s each on 16 vCPUs (AMD EPYC).", "ωB97X-D3(BJ) saddle search and vibrations, and single points in four functionals, in PySCF, 2 runs (12 atoms): 4,298 to 5,499 s each on 16 vCPUs (AMD EPYC).", "ωB97X-D3(BJ) relaxation of a complex, its vibrations, and single points in four functionals, in PySCF, 2 runs (12 atoms): 1,933 to 2,011 s each on 16 vCPUs (AMD EPYC, Intel Xeon).", "CCSD(T) in a triple-zeta basis, and MP2 in that and a quadruple-zeta one, in PySCF, 2 runs (6 to 10 atoms): 1,318 to 4,501 s each on 32 vCPUs (AMD EPYC).", "CCSD(T) in a triple-zeta basis, and MP2 in that and a quadruple-zeta one, in PySCF, 2 runs (2 to 6 atoms): 6 to 22 s each on 4 vCPUs (AMD EPYC)."]}